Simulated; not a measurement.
{"formula": "Zr3Mn2Ag", "space_group": "P4/mmm", "property": "orbital make-up of the electronic states", "method": {"name": "r²SCAN, with Löwdin's projections of the states", "program": "our DFT code", "known_error": "In our tests on 61 crystals, our DFT code and VASP agreed within 0.05 eV on a centre and 1 point on a share nine times in ten, but another choice of orbitals often changes a share by 10 to 60% of itself, and typically moves a centre by 0.1 eV, or by 0.3 for an early metal's d and 0.7 for a metal's p."}, "notes": ["Our DFT code projects the states on free atoms' orbitals, made orthogonal by Löwdin's method, and our own script averages over energy, so counts and shares are approximate.", "A shell's centre is the mean energy of the middle 80% of its filled states, over all its element's atoms, and its marks are the means around their 10% and 90% points. Its count includes its share of the bonds, so a formally empty shell has one too.", "Energies are from the Fermi level, and states are counted down to −12 eV, or −17 for Zr 4d. A shell may have gaps between its marks, so its centre is a mean and needn't be a level. Weight in a distant band can pull a mark far out, and the centre too.", "Densities of states are of both spins, and are converged to about 5%, except beside narrow peaks and in dips. Those at the Fermi level are averaged over about 0.1 eV, so beside a steep edge they take in its tail.", "The rest of the states lies in shells that aren't named, such as most elements' outer s, or in no orbital, as between the atoms. Most metals' empty p shells aren't projected on, so their neighbours' counts and shares take in part of that weight.", "The remaining notes are on the crystal's structure and ground state.", "r²SCAN can give a metal moments that are too large, or that the real one lacks, and can choose the wrong order.", "r²SCAN's large moments on Mn made several metals' volumes over 5% too large in our tests."], "caution": "The crystal's structure or ground state is in some doubt; see the notes after the results.", "values": {"filled_shells": {"Zr 4d": {"electrons_per_atom": 3.3, "centre_eV": -1.75, "lower_mark_eV": -4.1, "upper_mark_eV": -0.3}, "Mn 3d": {"electrons_per_atom": 5.5, "centre_eV": -2.88, "lower_mark_eV": -3.7, "upper_mark_eV": -1.1}, "Ag 4d": {"electrons_per_atom": 9.7, "centre_eV": -5.28, "lower_mark_eV": -5.8, "upper_mark_eV": -4.3}}, "states_at_the_fermi_level_per_eV_per_atom": 0.73, "mean_states_per_eV_per_atom_in_ranges_from_the_fermi_level": {"−1.5 to 0 eV": 0.85, "−0.3 to 0 eV": 0.81, "0 to 0.3 eV": 0.74, "0 to 1.5 eV": 1.05}, "shares_at_the_fermi_level_percent": {"Zr 4d": 60, "Mn 3d": 19, "Ag 4d": 1, "the rest": 20}, "states_at_the_fermi_level_per_eV_per_atom_of_its_element": {"Zr 4d": 0.87, "Mn 3d": 0.41, "Ag 4d": 0.054}}, "structure": {"cell": {"a": 3.11, "c": 11.988}, "sites": [["Zr", "1a", 0, 0, 0], ["Zr", "2g", 0, 0, 0.3234], ["Mn", "2h", 0.5, 0.5, 0.1652], ["Ag", "1d", 0.5, 0.5, 0.5]], "relaxed_in": "r²SCAN", "starting_structure": "a guess, made by putting other elements into a known structure and scaling its cell"}, "ground_state": {"method": "r²SCAN", "program": "our DFT code", "energy_above_hull_meV_per_atom": 91, "magnetic_order": "ferrimagnetic", "kind_of_order_is_decided_in_this_method": false}, "notes_on_the_results": {"notes": ["Within 1.5 eV of the Fermi level the density of states, per eV and atom and averaged over about 0.1 eV, is highest (1.40) at +1.20 eV. Within 1.5 eV of the Fermi level it is lowest (0.73) at +0.05 eV.", "The remaining notes are on the crystal's structure and ground state.", "The crystal's relaxation moved far from the starting structure.", "The magnetic order is undecided, since the lowest states are too close to rank with confidence."]}, "run_times": {"this_property": ["Our DFT code, r²SCAN single point with density of states (6 atoms, 363 k-points, 2,646-point k-mesh for the density of states, spin-polarised): 28 s on 16 vCPUs (AMD EPYC)."]}}